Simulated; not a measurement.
{"material": "Cmcm Sr₃Sn₂O₇(100) on F-43m GaAs(100)", "family": "junctions of semiconductors and insulators", "design": {"substrate": "GaAs", "film": "Sr3Sn2O7", "fit": 1}, "method": "One abrupt interface between two stoichiometric slabs in vacuum, at 0 K, with the film strained to the substrate. Indices are on the axes of each space group's standard setting. Each crystal was relaxed beforehand in r²SCAN+rVV10 in VASP. The learned potential PET-MAD ranked its faces and endings, and with D3 chose the arrangement, and but for magnetic metals and some other magnets set the film's thinning and inner displacements and each slab's far face, which DFT holds as they are. r²SCAN+rVV10 in our DFT code (PAW, 480 eV, dipole correction) relaxed up to 6 Å on each side of the interface, and the same atoms of each slab alone, for up to three pairs of endings. The values are those of the pair with the highest work of separation less the cost of its two cuts, which is the potential's less what the bare slabs gain in DFT. Band edges are those of the unstrained bulk crystals in HSE06, plus any spin–orbit shift from r²SCAN in VASP, lined up by the atoms' potentials in each slab's middle, and followed to the interface along any field there.", "check_against_measurements": {"summary": "The valence offsets were compared with published measurements on 103 pairs, whatever face was measured, and the conduction offsets on 40, many of them derived from measured gaps. They were 0.91 and 0.93 eV off (root mean square). Half of the valence offsets were within 0.38 eV, but 19 missed by over 1 eV, and the worst by 3.9 eV. Sorted afterwards, those with a face that is said to be made neutral by a partly filled plane, or with a warning of a field, did no better than predicting no change, and those with a gap of over 6 eV were about 1.2 eV off. The work and the dipole are unchecked. About a fifth of the library was added after this comparison: most of its magnets, ordered alloys and semimetals, every crystal of over 24 atoms, and those with Pr, Nd or a noble gas.", "properties": {"valence offset": {"bar": "missed, with a mean error in a change of 0.92 eV, against a bar of 0.35 and 1.76 for predicting no change", "least_change_taken_as_resolved": "0.95 eV"}, "conduction offset": {"bar": "missed, with a mean error in a change of 0.70 eV, against a bar of 0.35 and 1.42 for predicting no change", "least_change_taken_as_resolved": "0.95 eV"}}}, "known_limit": "Our DFT code often warns that a k-mesh, which is shifted off Γ, lacks the crystal's symmetry. For 107 bulk crystals with that warning, the HSE06 gaps were within 0.1 eV of VASP's. Its effect on the slabs is untested.", "warnings": ["Nothing tests how far the two crystals would react in time, or whether this interface could be grown. Other faces, endings or oxygen contents can give very different values."], "caution": "Some of these results are doubtful; see the notes after them.", "substrate": {"formula": "GaAs", "space_group": "F-43m", "lattice_lengths_A": [5.65, 5.65, 5.65], "face": "(100)", "cells_in_the_ending": 2, "outer_planes_before_relaxing": "Ga, As₂ at 1.4 Å, Ga₂ at 2.8 Å", "on_the_relaxed_bare_face": "each element's outermost atom lies at a depth of 0.0 Å for Ga and 0.1 Å for As", "hse06_gap_eV": 1.31, "r2scan_rvv10_gap_without_spin_orbit_coupling_eV": 1.02, "spin_orbit_coupling_included": true, "bare_ionisation_energy_eV": 4.86, "bare_electron_affinity_eV": 3.55}, "film": {"formula": "Sr3Sn2O7", "space_group": "Cmcm", "lattice_lengths_A": [20.533, 5.791, 5.709], "face": "(100)", "cells_in_the_ending": 1, "outer_planes_before_relaxing": "Sr₂O₂, Sn₂O₂ at 1.9 Å, O₂ at 2.3 Å", "on_the_relaxed_bare_face": "each element's outermost atom lies at a depth of 0.0 Å for O, 0.1 Å for Sr and 2.0 Å for Sn", "note": "The lattice lengths are the unstrained crystal's, and the bare levels the strained film's.", "hse06_gap_eV": 4.13, "r2scan_rvv10_gap_without_spin_orbit_coupling_eV": 3.16, "spin_orbit_coupling_included": true, "bare_ionisation_energy_eV": 5.18, "bare_electron_affinity_eV": 1.05}, "fit": "1 cell of Sr₃Sn₂O₇(100) on 2 of GaAs(100), with [010] along [001], in 31.9 Å² and 80 atoms; the film is strained by −1.0% and −2.4% in the plane and +1.6% along its normal", "values": {"valence_offset_eV": -3.04, "conduction_offset_eV": -0.22, "work_of_separation_J_per_m2": 1.06, "shortest_distance_across_A": 1.92, "interface_dipole_eV": -2.72, "alignment": "staggered (type II), with the lower conduction edge in Sr₃Sn₂O₇ and the higher valence edge in GaAs"}, "standard_errors": {}, "definitions": {"valence_offset_eV": "The film's valence edge less the substrate's.", "conduction_offset_eV": "The film's conduction edge less the substrate's.", "work_of_separation_J_per_m2": "The energy to part the interface into two relaxed slabs, with the film still strained.", "shortest_distance_across_A": "The shortest distance between an atom of the substrate and one of the film.", "interface_dipole_eV": "How far joining raises the film's levels against the substrate's, from where a common vacuum level puts them."}, "search": ["the learned potential PET-MAD, with D3's dispersion, relaxed 32 placings of 2 pairs of endings, and has a work of separation of 1.14 J/m² for this one", "GaAs(100) is made neutral by a partly filled outer plane, and ends, before relaxing and in 2 cells of its face, in Ga, As₂ at 1.4 Å, Ga₂ at 2.8 Å", "Sr₃Sn₂O₇ ends, before relaxing and in one cell of its face, in Sr₂O₂, Sn₂O₂ at 1.9 Å, O₂ at 2.3 Å"], "other_endings": ["in the same DFT with GaAs ending in As, Ga₂ at 1.4 Å, As₂ at 2.8 Å, which ranks 0.74 J/m² behind: valence offset −2.98 eV, conduction offset −0.15 eV, dipole −3.64 eV and work of separation 0.66 J/m², with a bare ionisation energy of 5.85 eV for GaAs and O–As nearest across (its joined cell's furthest atom, of As, moved 0.57 Å; less sure, for states deep in a bare slab's gap)"], "bonding": "shortest distance across 1.92 Å (O–Ga, the film's atom first); contacts within 1.17 times their covalent radii and 0.7 Å of both atoms' shortest: O–Ga 3.1 per nm² at 1.92 Å, Sr–As 9.4 per nm² at 3.27–3.60 Å", "structure": {"cell_A": [[3.995, 3.995, 0.0], [-3.995, 3.995, 0.0], [0.0, 0.0, 56.0]], "symbols": "Ga As As Ga Ga As As Ga Ga As As Ga Ga As As Ga Ga As As Ga Ga As As Ga Ga As As Ga Ga As As Ga O O Sr Sr O O Sn Sn O O Sr Sr O O O O Sn Sn O O Sr Sr O O O O Sr Sr O O Sn Sn O O Sr Sr O O O O Sn Sn O O Sr Sr O O", "substrate_atoms": 32, "positions_from_the_learned_potential_A": [[-3.99, 3.99, 7.31], [-0.0, 5.7, 7.4], [-0.01, 2.29, 7.4], [1.99, 2.0, 8.91], [1.99, 5.99, 8.91], [-2.0, 3.99, 10.36], [2.0, 3.99, 10.36], [0.0, 0.0, 11.76], [-0.0, 3.99, 11.76], [-0.0, 5.99, 13.18], [-0.0, 2.0, 13.18], [2.0, 2.0, 14.59], [-2.0, 2.0, 14.59], [-2.0, 3.99, 16.0], [2.0, 3.99, 16.0], [0.0, 0.0, 17.41], [-0.0, 3.99, 17.41], [-0.0, 5.99, 18.83], [-0.0, 2.0, 18.83], [2.0, 2.0, 20.24], [-2.0, 2.0, 20.24], [-2.0, 3.99, 21.65], [2.0, 3.99, 21.65], [-0.0, 0.02, 23.08], [0.0, 3.99, 23.07], [-0.01, 5.99, 24.45], [0.0, 2.01, 24.49], [-1.98, 5.98, 25.91], [1.97, 5.97, 25.88], [-2.24, 3.98, 27.37], [2.26, 4.01, 27.34], [0.01, 3.84, 28.1], [2.17, 5.64, 48.69], [-2.23, 5.2, 48.69], [-0.09, 3.38, 48.51], [0.02, 7.47, 48.51], [1.96, 3.42, 46.94], [-0.03, 5.43, 46.92], [1.96, 5.42, 46.67], [-2.03, 5.43, 46.67], [-0.03, 1.42, 46.36], [-2.02, 3.42, 46.34], [-0.01, 7.44, 44.62], [-0.06, 3.4, 44.62], [-1.77, 5.69, 44.63], [1.71, 5.15, 44.63], [-0.03, 1.43, 42.89], [-2.03, 3.42, 42.89], [-2.03, 5.43, 42.59], [1.96, 5.42, 42.59], [1.97, 3.43, 42.33], [-0.03, 5.42, 42.34], [-0.0, 7.44, 40.72], [-0.05, 3.4, 40.72], [-2.23, 5.22, 40.53], [2.16, 5.63, 40.53], [0.16, 3.63, 38.3], [-0.22, 7.21, 38.3], [1.94, 5.4, 38.12], [-2.0, 5.44, 38.12], [-0.03, 1.43, 36.51], [-2.03, 3.42, 36.5], [-0.03, 3.42, 36.25], [-0.03, 7.42, 36.25], [1.97, 3.43, 35.95], [-0.03, 5.42, 35.94], [-1.97, 5.4, 34.23], [2.0, 5.36, 34.24], [0.16, 7.72, 34.18], [-0.31, 3.21, 34.21], [1.93, 3.1, 32.37], [0.34, 5.43, 32.41], [-0.05, 7.46, 32.14], [-0.06, 3.46, 32.2], [-0.39, 1.48, 31.87], [-2.02, 3.85, 31.92], [-2.11, 5.63, 30.21], [1.83, 5.66, 30.19], [-0.18, 7.11, 30.19], [0.11, 3.6, 29.97]], "relaxed_positions_A": [[-3.99, 3.99, 7.31], [-0.0, 5.7, 7.4], [-0.01, 2.29, 7.4], [1.99, 2.0, 8.91], [1.99, 5.99, 8.91], [-2.0, 3.99, 10.36], [2.0, 3.99, 10.36], [0.0, 0.0, 11.76], [0.0, 3.99, 11.76], [0.0, 5.99, 13.18], [0.0, 2.0, 13.18], [2.0, 2.0, 14.59], [-2.0, 2.0, 14.59], [-2.0, 3.99, 16.0], [2.0, 3.99, 16.0], [0.0, 0.0, 17.41], [0.0, 3.99, 17.41], [0.0, 5.99, 18.83], [0.0, 2.0, 18.83], [2.0, 2.0, 20.24], [-2.0, 2.0, 20.24], [-2.0, 3.99, 21.65], [2.0, 3.99, 21.65], [-0.0, 0.01, 23.07], [0.0, 3.99, 23.06], [-0.01, 5.99, 24.45], [0.0, 2.0, 24.49], [-1.98, 5.97, 25.9], [1.97, 5.96, 25.87], [-2.23, 3.96, 27.38], [2.26, 3.99, 27.35], [0.02, 3.83, 28.09], [2.18, 5.65, 48.68], [-2.23, 5.21, 48.68], [-0.08, 3.39, 48.5], [0.02, 7.47, 48.5], [1.96, 3.43, 46.93], [-0.03, 5.44, 46.91], [1.97, 5.43, 46.66], [-2.02, 5.43, 46.66], [-0.03, 1.43, 46.35], [-2.02, 3.43, 46.33], [-0.0, 7.45, 44.61], [-0.05, 3.41, 44.61], [-1.77, 5.7, 44.62], [1.71, 5.16, 44.62], [-0.02, 1.44, 42.88], [-2.02, 3.43, 42.88], [-2.02, 5.43, 42.58], [1.97, 5.43, 42.58], [1.98, 3.43, 42.32], [-0.02, 5.43, 42.33], [0.0, 7.45, 40.71], [-0.05, 3.41, 40.71], [-2.22, 5.23, 40.53], [2.17, 5.63, 40.52], [0.17, 3.64, 38.3], [-0.22, 7.22, 38.3], [1.95, 5.41, 38.11], [-2.0, 5.45, 38.12], [-0.02, 1.43, 36.5], [-2.02, 3.43, 36.49], [-0.03, 3.43, 36.24], [-0.02, 7.43, 36.24], [1.97, 3.44, 35.94], [-0.02, 5.43, 35.94], [-1.96, 5.41, 34.2], [2.01, 5.37, 34.21], [0.16, 7.72, 34.18], [-0.3, 3.22, 34.21], [1.93, 3.12, 32.38], [0.33, 5.45, 32.43], [-0.05, 7.47, 32.14], [-0.06, 3.48, 32.18], [-0.4, 1.5, 31.89], [-2.02, 3.88, 31.95], [-2.11, 5.63, 30.18], [1.85, 5.68, 30.16], [-0.17, 7.12, 30.2], [0.11, 3.61, 30.0]], "largest_force_eV_per_A": 0.055}, "notes_on_the_results": {"warnings": ["GaAs's bare levels, and so the dipole, are those of its partly filled plane, and may be far from a real surface's. So may the line-up, where the crystals hardly bond."]}, "run_times": ["structure search with the learned potential PET-MAD and D3 (80 atoms): 154 s on 16 vCPUs (Intel Xeon).", "r²SCAN+rVV10 potentials and edges of a bulk crystal in our DFT code, 2 runs (2 to 24 atoms): 9 to 11 s each on 16 vCPUs (AMD EPYC, Intel Xeon).", "HSE06 band edges of a bulk crystal in our DFT code (2 atoms): 11 s on 16 vCPUs (Intel Xeon).", "HSE06 band edges of a bulk crystal in our DFT code (24 atoms): 8 s on 60 vCPUs (AMD EPYC).", "r²SCAN+rVV10 relaxation of a slab in our DFT code, 5 runs (32 to 80 atoms): 31 to 661 s each on 16 vCPUs (AMD EPYC, Intel Xeon).", "r²SCAN+rVV10 single point of a slab in our DFT code, 5 runs (32 to 80 atoms): 16 to 81 s each on 16 vCPUs (AMD EPYC)."]}